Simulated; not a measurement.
{"material": "amorphous Al₄₀Y₃₇Si₂₃ oxide", "family": "silicate, aluminate and oxynitride glasses", "design": {"Al": 40, "Mg": 0, "Sr": 0, "La": 0, "Y": 37, "Sc": 0, "Ta": 0, "Ti": 0, "nitrogen": 0}, "nominal_atomic_percent": {"Al": 15.3, "Y": 14.15, "Si": 8.79, "O": 61.76}, "method": "One small cell of this glass, which a learned potential quenched from the melt. r²SCAN in the DFT code relaxed the atoms without spin, in a cell whose volume the potential had set, and HSE06 was run on the result. A gap lies between a cell's highest filled and lowest empty levels at Γ, so tail and defect states count. The formation energy is from the elements' crystals and O₂ and N₂ molecules, with no correction. The quench is many orders of magnitude faster than any real melt's, and the glass has no hydrogen or pores, so a deposited film may be denser or lighter. This composition may crystallise or unmix when it is really melted.", "check_against_measurements": "None of these values has been checked against measurements.", "atoms_in_the_cell": {"Al": 13, "O": 50, "Si": 7, "Y": 11}, "shows_crystalline_order": false, "formation_energy_ev_per_atom": -3.335, "r2scan_gap_ev": 4.581, "hse06_gap_ev": 5.6, "relaxation": {"converged": true, "steps": 9, "energy_change_ev": -0.119, "largest_force_left_ev_per_angstrom": 0.054}, "structure_from_the_learned_potential": {"cubic_cell_side_angstrom": 10.135, "positions_angstrom": {"Al": [[9.651, 4.835, 8.192], [0.019, 4.056, 4.886], [4.566, 4.012, 3.786], [8.507, 8.89, 1.66], [1.189, 9.466, 2.292], [3.762, 0.175, 8.275], [4.662, 5.223, 0.927], [9.428, 7.905, 6.783], [6.369, 5.764, 8.544], [0.48, 6.434, 1.688], [4.745, 4.07, 6.817], [2.265, 1.808, 4.214], [8.7, 7.334, 9.552]], "O": [[8.177, 1.376, 5.759], [2.64, 1.419, 8.891], [3.186, 4.086, 0.661], [3.361, 8.819, 5.15], [5.539, 5.654, 6.992], [5.198, 3.207, 8.23], [6.249, 5.06, 0.074], [8.438, 9.301, 7.262], [6.112, 8.604, 4.869], [1.41, 4.397, 8.619], [2.065, 0.597, 3.024], [8.888, 6.934, 1.181], [1.866, 9.651, 0.643], [7.028, 7.339, 8.997], [5.475, 4.44, 2.367], [1.518, 6.257, 0.274], [9.909, 4.071, 6.622], [2.563, 6.716, 6.414], [6.745, 6.347, 3.847], [1.213, 7.748, 2.541], [9.215, 4.049, 9.748], [9.694, 0.044, 2.047], [4.313, 6.853, 1.564], [1.193, 5.284, 4.609], [4.544, 9.528, 9.674], [0.659, 2.46, 4.542], [3.763, 5.911, 9.274], [0.018, 4.753, 1.999], [8.314, 7.074, 5.686], [7.841, 1.28, 8.549], [9.658, 6.72, 8.186], [3.031, 4.208, 6.326], [0.825, 2.378, 0.825], [0.749, 8.525, 6.11], [3.019, 1.438, 5.753], [2.733, 8.908, 7.822], [6.93, 9.625, 1.223], [3.766, 5.58, 4.273], [5.521, 3.592, 5.242], [8.543, 4.039, 4.143], [3.438, 2.769, 3.303], [8.4, 2.869, 1.647], [6.586, 1.147, 3.37], [7.779, 4.806, 7.947], [5.462, 1.655, 0.938], [4.635, 9.799, 2.671], [5.236, 0.22, 7.298], [8.983, 9.012, 9.946], [0.063, 1.139, 7.62], [8.304, 8.479, 3.376]], "Si": [[2.565, 5.489, 5.396], [9.808, 3.483, 1.014], [2.34, 8.337, 6.326], [5.893, 0.49, 2.033], [7.411, 7.735, 4.463], [8.658, 0.806, 7.169], [2.416, 5.061, 9.691]], "Y": [[6.783, 2.929, 9.58], [6.611, 9.515, 8.94], [7.352, 4.911, 5.777], [3.129, 1.75, 1.154], [1.715, 2.556, 7.215], [0.292, 0.562, 9.764], [5.035, 0.457, 5.163], [4.475, 7.66, 3.572], [7.612, 5.032, 2.258], [3.179, 7.953, 0.013], [8.72, 1.591, 3.623]]}}, "structure_relaxed_by_dft": {"cubic_cell_side_angstrom": 10.135, "positions_angstrom": {"Al": [[9.646, 4.849, 8.189], [0.031, 4.081, 4.864], [4.571, 4.024, 3.796], [8.522, 8.908, 1.672], [1.16, 9.502, 2.321], [3.738, 0.149, 8.273], [4.641, 5.219, 0.933], [9.452, 7.902, 6.756], [6.355, 5.795, 8.559], [0.469, 6.412, 1.659], [4.736, 4.09, 6.802], [2.285, 1.818, 4.247], [8.716, 7.357, 9.541]], "O": [[8.125, 1.361, 5.771], [2.606, 1.401, 8.873], [3.188, 4.079, 0.626], [3.383, 8.828, 5.166], [5.555, 5.648, 6.998], [5.19, 3.177, 8.183], [6.222, 5.061, 0.071], [8.471, 9.293, 7.273], [6.181, 8.622, 4.866], [1.435, 4.385, 8.574], [2.069, 0.609, 3.06], [8.873, 6.867, 1.137], [1.89, 9.735, 0.693], [7.037, 7.36, 9.002], [5.469, 4.419, 2.36], [1.503, 6.232, 0.247], [9.806, 4.153, 6.579], [2.564, 6.716, 6.42], [6.711, 6.318, 3.884], [1.191, 7.77, 2.45], [9.255, 4.039, 9.739], [9.662, 0.075, 2.141], [4.326, 6.846, 1.591], [1.198, 5.313, 4.598], [4.523, 9.483, 9.659], [0.689, 2.472, 4.634], [3.768, 5.936, 9.288], [0.015, 4.734, 2.009], [8.327, 7.045, 5.69], [7.828, 1.271, 8.542], [9.66, 6.736, 8.175], [3.029, 4.196, 6.281], [0.804, 2.355, 0.854], [0.757, 8.527, 6.042], [3.07, 1.442, 5.772], [2.672, 8.931, 7.809], [6.944, 9.627, 1.212], [3.778, 5.603, 4.274], [5.53, 3.6, 5.244], [8.55, 4.02, 4.118], [3.428, 2.79, 3.312], [8.38, 2.886, 1.633], [6.588, 1.128, 3.352], [7.755, 4.808, 8.004], [5.437, 1.624, 0.925], [4.639, 9.773, 2.634], [5.232, 0.214, 7.325], [9.046, 9.014, 9.994], [0.05, 1.176, 7.581], [8.333, 8.348, 3.335]], "Si": [[2.575, 5.498, 5.386], [9.799, 3.476, 1.017], [2.343, 8.333, 6.321], [5.893, 0.472, 2.021], [7.432, 7.689, 4.462], [8.65, 0.799, 7.169], [2.426, 5.065, 9.655]], "Y": [[6.764, 2.944, 9.541], [6.585, 9.519, 8.958], [7.388, 4.866, 5.835], [3.104, 1.741, 1.203], [1.726, 2.544, 7.177], [0.347, 0.576, 9.715], [5.085, 0.46, 5.207], [4.527, 7.669, 3.61], [7.584, 5.047, 2.251], [3.161, 7.955, 0.107], [8.682, 1.647, 3.646]]}}, "run_times": ["a learned potential's quench at 7 K/ps in LAMMPS, 4 melts to a run, 4 runs (400 atoms): 2,540 to 4,407 s each on 4 vCPUs (AMD EPYC, Intel Xeon).", "a learned potential's quench of 6 small cells in LAMMPS (81 atoms): 228 s on 4 vCPUs (AMD EPYC).", "r²SCAN relaxation, 6 runs (81 atoms): 26 to 80 s each on 16 vCPUs (AMD EPYC, Intel Xeon).", "r²SCAN single point, 6 runs (81 atoms): 8 to 11 s each on 16 vCPUs (AMD EPYC, Intel Xeon).", "HSE06 single point, 6 runs (81 atoms): 16 to 37 s each on 16 vCPUs (AMD EPYC, Intel Xeon)."]}